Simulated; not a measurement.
{"title": "Ordered monolayers of R–COOH (R = undec-10-enyl) on bare Ni(111)", "method": "Plane-wave PAW DFT in VASP 6.6.1, at 0 K with no vibrations. rev-vdW-DF2 relaxed the structures, and r²SCAN+rVV10, optB88-vdW and BEEF-vdW are single points on those. The three vdW-DFs use VASP's recommended PAW datasets at 500 eV, and r²SCAN+rVV10 harder ones at 600 eV. The single points have real-space projectors, a dipole correction and on a metal a finer mesh of k-points than the relaxations. Smearing is Gaussian, of 0.15 eV on a metal and otherwise 0.03, and energies are extrapolated to none. At each density, rigid molecules with extended chains were packed from random starts, the learned potential PET-MAD-S with D3 relaxed and varied the best of those, and DFT relaxed the lowest few. The free molecule is the lowest of up to four conformers, with its chain extended. The face is a ferromagnet, with collinear spins.", "known_errors": "This kind of calculation missed our marks against measured monolayers, each of which was compared at its measured density, or else at the one with the lowest energy per molecule. For 33 layers the change of work function was off by 0.5 to 0.6 eV (69 to 87%, by the functional), mostly too negative, which is about as poor as guessing one value. Only 8 of those were measured from a clean face, and there rev-vdW-DF2 was off by 0.4 eV (56%). The tilts of 22 were off by 23° (109%), mostly too large. The thicknesses of 13 were off by 18%, and the densities of 18 by 19%, both mostly too small. The energies are unchecked. A second, harder search of 55 random layers found a packing over 0.1 eV lower for 3 of them, by up to 0.3 eV (16%). It moved their changes of work function, which depend strongly on the packing, by about 0.14 eV (12%) on average, and by up to 1.6 eV. Finer k-points moved 16 layers' energies by at most 0.02 eV (0.3% on average). The layer is a perfect crystal with at most three molecules in its cell, on a flat face. So small a cell can space the heads unevenly, which overstates a layer's crowding. A real layer has disordered chains, domains and pinholes, and may rebuild the face, as thiolates do on Cu, Ag and Au by binding adatoms. The search started from the stated form of the head, with acidic protons free to move, so another form may be lower. No barrier to forming the layer, or to its falling apart, was calculated. The energies leave out the entropy that a gas loses on binding, and any solvent, so they don't by themselves say which density forms. ", "face": {"name": "bare Ni(111)", "made": "The slab was cut from the bulk crystal, with 4 atomic layers. The lowest 2 are held at the bulk's places. It keeps the lattice constants of r²SCAN+rVV10, and was relaxed again in each layer's own cell."}, "molecule": {"formula": "C₁₂H₂₂O₂", "smiles": "OC(=O)CCCCCCCCCC=C", "R": "undec-10-enyl"}, "equation": "R–COOH → RCOO* + ½ H₂", "notation": "* marks what is on the face, and a negative energy is downhill from the clean face and the gas. A tilt is from the face's normal, and the thickness runs from the clean face's highest atom to each molecule's highest, both other than H, and is averaged over the cell's molecules. The change of work function is that of the vacuum level over the face, against that under the slab. The change of moment is the whole cell's spin less the clean slab's, and is uncertain by about 0.2 μB, a third of a thiolate's.", "layers": [{"molecules_per_nm²": 5.5, "area_per_molecule_Å²": 18.2, "molecules_in_the_cell": 2, "k_points": "5×10, and 4×7 in r²SCAN+rVV10", "energy_of_the_equation_per_molecule_eV": {"rev-vdW-DF2": -1.62, "r²SCAN+rVV10": -1.98, "optB88-vdW": -2.13, "BEEF-vdW": -1.11}, "energy_per_area_in_rev-vdW-DF2_eV_per_nm²": -8.9, "change_of_work_function_eV": {"rev-vdW-DF2": -1.17, "r²SCAN+rVV10": -0.99, "optB88-vdW": -1.11, "BEEF-vdW": -0.96}, "change_of_moment_per_molecule_μB": {"rev-vdW-DF2": 0.2, "r²SCAN+rVV10": 0.0, "optB88-vdW": 0.1, "BEEF-vdW": 0.2}, "work_function_of_the_clean_slab_eV": {"rev-vdW-DF2": 5.37, "r²SCAN+rVV10": 5.02, "optB88-vdW": 5.39, "BEEF-vdW": 5.28}, "tilt_of_each_tail_degrees": [19, 22], "thickness_Å": 15.6, "gauche_bonds_within_the_cell's_tails": 0, "each_molecule's_bonds_to_the_face_Å": ["O–Ni 1.93, O–Ni 1.96", "O–Ni 1.95, O–Ni 1.95"], "packings_relaxed_with_the_potential": 80, "DFT's_other_packings_above_it_eV_per_molecule": [0.02, 0.07], "doubts": ["Some of these results are doubtful; see the notes after them."], "notes_on_the_results": {"doubts": ["The layer's relaxation hadn't ended, at a largest force of 0.07 eV/Å."]}}, {"molecules_per_nm²": 4.81, "area_per_molecule_Å²": 20.8, "molecules_in_the_cell": 1, "k_points": "8×10, and 6×7 in r²SCAN+rVV10", "energy_of_the_equation_per_molecule_eV": {"rev-vdW-DF2": -1.69, "r²SCAN+rVV10": -2.0, "optB88-vdW": -2.17, "BEEF-vdW": -1.34}, "energy_per_area_in_rev-vdW-DF2_eV_per_nm²": -8.1, "change_of_work_function_eV": {"rev-vdW-DF2": -1.17, "r²SCAN+rVV10": -1.02, "optB88-vdW": -1.12, "BEEF-vdW": -0.96}, "change_of_moment_per_molecule_μB": {"rev-vdW-DF2": 0.2, "r²SCAN+rVV10": 0.0, "optB88-vdW": 0.2, "BEEF-vdW": 0.2}, "work_function_of_the_clean_slab_eV": {"rev-vdW-DF2": 5.36, "r²SCAN+rVV10": 5.02, "optB88-vdW": 5.39, "BEEF-vdW": 5.28}, "tilt_of_each_tail_degrees": [30], "thickness_Å": 14.8, "gauche_bonds_within_the_cell's_tails": 0, "each_molecule's_bonds_to_the_face_Å": ["O–Ni 1.94, O–Ni 1.94"], "packings_relaxed_with_the_potential": 78, "DFT's_other_packings_above_it_eV_per_molecule": [0.07, 0.09]}, {"molecules_per_nm²": 3.85, "area_per_molecule_Å²": 26.0, "molecules_in_the_cell": 1, "k_points": "7×10, and 5×8 in r²SCAN+rVV10", "energy_of_the_equation_per_molecule_eV": {"rev-vdW-DF2": -1.7, "r²SCAN+rVV10": -2.03, "optB88-vdW": -2.16, "BEEF-vdW": -1.36}, "energy_per_area_in_rev-vdW-DF2_eV_per_nm²": -6.5, "change_of_work_function_eV": {"rev-vdW-DF2": -1.1, "r²SCAN+rVV10": -0.99, "optB88-vdW": -1.05, "BEEF-vdW": -0.93}, "change_of_moment_per_molecule_μB": {"rev-vdW-DF2": 0.1, "r²SCAN+rVV10": 0.2, "optB88-vdW": 0.1, "BEEF-vdW": 0.1}, "work_function_of_the_clean_slab_eV": {"rev-vdW-DF2": 5.37, "r²SCAN+rVV10": 5.0, "optB88-vdW": 5.39, "BEEF-vdW": 5.28}, "tilt_of_each_tail_degrees": [47], "thickness_Å": 12.4, "gauche_bonds_within_the_cell's_tails": 0, "each_molecule's_bonds_to_the_face_Å": ["O–Ni 1.93, O–Ni 1.94"], "packings_relaxed_with_the_potential": 80, "DFT's_other_packings_above_it_eV_per_molecule": [0.04, 0.15]}], "between_the_densities": {"molecules_per_nm²_with_the_lowest_energy_per_molecule": {"rev-vdW-DF2": 3.85, "r²SCAN+rVV10": 3.85, "optB88-vdW": 4.81, "BEEF-vdW": 3.85}, "one_density_is_within_0.05_eV_of_the_lowest_in_every_method": true, "energy_of_each_added_molecule_eV": {"from 3.85 to 4.81 per nm²": {"rev-vdW-DF2": -1.7, "r²SCAN+rVV10": -1.9, "optB88-vdW": -2.2, "BEEF-vdW": -1.2}, "from 4.81 to 5.50 per nm²": {"rev-vdW-DF2": -1.1, "r²SCAN+rVV10": -1.9, "optB88-vdW": -1.8, "BEEF-vdW": 0.5}}, "note": "An added molecule's energy is a small difference between two layers, which magnifies their errors several times."}, "structure_of_one_layer": {"molecules_per_nm²": 4.81, "cell_Å": [[-4.901, 0.0, 0.0], [0.0, -4.244, 0.0], [0.0, 0.0, 42.0]], "atoms_Å": ["Ni -2.45 -2.83 1.00 held", "Ni -1.23 -3.54 3.00 held", "Ni -4.89 -0.01 5.00", "Ni -3.70 -0.71 7.11", "Ni 0.00 -2.83 1.00 held", "Ni -3.68 -3.54 3.00 held", "Ni -2.46 0.00 5.03", "Ni -1.23 -0.72 6.95", "Ni -1.23 -0.71 1.00 held", "Ni 0.00 -1.41 3.00 held", "Ni -3.66 -2.11 5.06", "Ni -2.43 -2.84 7.13", "Ni -3.68 -0.71 1.00 held", "Ni -2.45 -1.41 3.00 held", "Ni -1.23 -2.14 5.01", "Ni -4.91 -2.84 6.96", "O -2.25 1.16 9.05", "C -2.96 0.26 9.63", "O -3.77 -0.53 9.04", "C -2.75 0.07 11.12", "C -3.99 -0.38 11.88", "C -3.68 -0.79 13.32", "C -4.91 -1.22 14.11", "C -4.60 -1.69 15.53", "C -5.83 -2.12 16.32", "C -5.51 -2.60 17.74", "C -6.74 -3.02 18.53", "C -6.40 -3.48 19.96", "C -7.60 -3.95 20.72", "C -8.06 -3.41 21.86", "H -2.33 1.00 11.54", "H -1.96 -0.70 11.20", "H -4.45 -1.23 11.34", "H -4.74 0.43 11.87", "H -2.94 -1.61 13.31", "H -3.19 0.05 13.85", "H -5.64 -0.39 14.15", "H -5.42 -2.05 13.57", "H -4.08 -0.87 16.08", "H -3.88 -2.53 15.49", "H -6.36 -2.92 15.77", "H -6.55 -1.27 16.38", "H -4.98 -1.79 18.29", "H -4.80 -3.44 17.69", "H -7.26 -3.84 18.00", "H -7.46 -2.18 18.58", "H -5.90 -2.66 20.51", "H -5.66 -4.30 19.89", "H -8.13 -4.81 20.30", "H -7.55 -2.55 22.32", "H -8.95 -3.80 22.36"]}, "run_times": ["rev-vdW-DF2 relaxation of a molecule in VASP, with the learned potential PET-MAD-S choosing the steps, 4 runs (36 atoms): 355 to 685 s each on 32 vCPUs (AMD EPYC, Intel Xeon).", "single points of a molecule in VASP, in rev-vdW-DF2, optB88-vdW, BEEF-vdW (36 atoms): 365 s on 32 vCPUs (AMD EPYC).", "single points of a molecule in VASP, in r²SCAN+rVV10 (36 atoms): 386 s on 32 vCPUs (AMD EPYC).", "rev-vdW-DF2 relaxation of a molecule in VASP, with the learned potential PET-MAD-S choosing the steps (2 atoms): 160 s on 8 vCPUs (AMD EPYC).", "single points of a molecule in VASP, in rev-vdW-DF2, optB88-vdW, BEEF-vdW (2 atoms): 206 s on 8 vCPUs (AMD EPYC).", "single points of a molecule in VASP, in r²SCAN+rVV10 (2 atoms): 183 s on 8 vCPUs (AMD EPYC).", "search over packings with the learned potential PET-MAD-S and D3 (98 atoms): 375 s on 32 vCPUs (Intel Xeon).", "rev-vdW-DF2 relaxation in VASP, with the learned potential PET-MAD-S choosing the steps, 10 runs (51 to 98 atoms): 3,994 to 33,051 s each on 32 vCPUs (AMD EPYC, Intel Xeon).", "rev-vdW-DF2 relaxation in VASP, with the learned potential PET-MAD-S choosing the steps, 7 runs (16 to 28 atoms): 1,444 to 5,487 s each on 16 vCPUs (AMD EPYC).", "single points in VASP, in rev-vdW-DF2, optB88-vdW, BEEF-vdW, with spin, 8 runs (16 to 98 atoms): 2,346 to 9,601 s each on 32 vCPUs (AMD EPYC, Intel Xeon).", "single points in VASP, in r²SCAN+rVV10, with spin, 6 runs (16 to 98 atoms): 3,014 to 22,791 s each on 32 vCPUs (AMD EPYC, Intel Xeon).", "search over packings with the learned potential PET-MAD-S and D3, 2 runs (51 to 55 atoms): 203 to 415 s each on 16 vCPUs (Intel Xeon)."]}